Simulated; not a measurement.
{"formula": "Ti5Sn3Si", "space_group": "P6_3/mcm", "property": "plasma frequency and Fermi velocity", "method": {"name": "r²SCAN", "program": "The DFT code and BoltzTraP2 26.3.1", "known_error": "In our tests on 28 metals, its plasma frequencies missed the measured ones by 13% in the median and were mostly too high, most of all in the magnets Fe and FeSn, at 1.7 and 2.6 times the measured."}, "notes": ["BoltzTraP2 interpolated the bands from 884 irreducible k-points. The sums over the Fermi surface are at 300 K, without spin–orbit coupling. The plasma frequency is Drude's, unscreened. All electrons are taken to have one mean free path λ, which isn't calculated. Correlations that make electrons heavier are left out."], "values": {"plasma_frequency_eV": 2.56, "rms_fermi_velocity_1e5_m_per_s": 2.69, "resistivity_times_mean_free_path_1e-16_ohm_m2": 21.0, "lowest_plasma_frequency_eV": 2.06, "highest_plasma_frequency_eV": 3.35, "resistivity_times_mean_free_path_along_best_axis_1e-16_ohm_m2": 13.4, "resistivity_times_mean_free_path_along_worst_axis_1e-16_ohm_m2": 29.4}, "structure": {"cell": {"a": 8.209, "c": 5.506}, "sites": [["Ti", "4d", "1/3", "2/3", 0], ["Ti", "6g", 0.2579, 0, 0.25], ["Sn", "6g", 0.6056, 0, 0.25], ["Si", "2b", 0, 0, 0]], "relaxed_in": "r²SCAN", "starting_structure": "a guess, made by putting other elements into another crystal's structure, and relaxing or resizing it with learned potentials"}, "ground_state": {"method": "r²SCAN", "program": "dft", "energy_above_hull_meV_per_atom": 0, "magnetic_order": "none"}, "notes_on_the_results": {"notes": ["The plasma frequency is 2.06 eV in the ab plane and 3.35 along c, with a root mean square of 2.56. On their own k-mesh, these sums have 0.62 states per eV and atom at the Fermi level.", "The resistivity times λ is 29.4 × 10⁻¹⁶ Ω m² in the ab plane and 13.4 along c, with a harmonic mean of 21.0."]}, "run_times": {"this_property": ["r²SCAN single point with band energies, 9 runs (18 atoms, 175 k-points): from 7 s (bands at 35 k-points) to 1.7 min (bands at 884 k-points) on 16 vCPUs, summing to 6.5 min.", "BoltzTraP2, band interpolation and Boltzmann transport, 5 runs (18 atoms, 10 bands): from 2 s (35 irreducible k-points) to 9 s (884 irreducible k-points) on 4 vCPUs (AMD EPYC), summing to 19 s.", "Together these used 1.8 vCPU-hours."]}}